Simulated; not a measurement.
{"series": "Wet etching by HF with HCl, with 3 further water molecules: Si–N(SiH₃)₂, with NH₂ or F on the centre", "what_changes": "the number of F groups on the centre", "about": "These values are gathered from the members' own records, and the series may have further members that aren't given here. A pair of members is compared in the methods that have both. The methods disagree on it if two put it in opposite orders, each by more than any stated margin, and it's otherwise too close to tell if one is within that margin. Signs are counted likewise. A percentage is null where the mean size is within the margin. Agreement between methods doesn't show that they're right.", "quantities": [{"quantity": "the free-energy barrier at 25 °C, in kJ/mol, as the largest rise from the separate reactants, their complex or an intermediate", "methods_and_checks": ["Each cluster is a free molecule, whose name gives the bond that breaks after a dash, or as atoms 1 and 2 of its SMILES, and one step's rate isn't a film's etch rate. The functionals' values are def2-TZVPD single points by PySCF 2.15.1, in SMD water unless another continuum is named, on B3LYP-D4's structures, which a learned potential proposed, and with B3LYP-D4's vibrations. Any CCSD(T) is Psi4 1.11's DLPNO, with MP2's correction to the basis limit and ωB97M-V's solvation. The separate reactants are the cluster alone, and the etchant with its waters, each at 1 mol/L but for water, which is pure. Every method's barrier is along the path whose top is the lowest found by ωB97M-V, though it may start from a minimum beside that path, and every method's highest free energy is on that same path, which needn't be the lowest by the other methods. These calculations missed their check against measurements. ωB97M-V's barriers are 13 kJ/mol (17%) off on average for molecules in water, and order 49 of 53 clearly different pairs rightly, but its differences are about as far off as the measured ones are large. Against films' etch rates it's 27 kJ/mol (30%) off for Si, Ge and their compounds, and 44 (54%) too low for metals' oxides. It orders only 24 of 35 clear pairs of films rightly, and wrongly makes nitride faster than silica in dilute HF, and Ge slower than Si in H₂O₂.", "The etchant's parts start together, and the cost of bringing them together from a dilute bath is left out."]}, {"quantity": "the path's highest free energy above the separate reactants at 25 °C, in kJ/mol", "methods_and_checks": ["Each cluster is a free molecule, whose name gives the bond that breaks after a dash, or as atoms 1 and 2 of its SMILES, and one step's rate isn't a film's etch rate. The functionals' values are def2-TZVPD single points by PySCF 2.15.1, in SMD water unless another continuum is named, on B3LYP-D4's structures, which a learned potential proposed, and with B3LYP-D4's vibrations. Any CCSD(T) is Psi4 1.11's DLPNO, with MP2's correction to the basis limit and ωB97M-V's solvation. The separate reactants are the cluster alone, and the etchant with its waters, each at 1 mol/L but for water, which is pure. Every method's barrier is along the path whose top is the lowest found by ωB97M-V, though it may start from a minimum beside that path, and every method's highest free energy is on that same path, which needn't be the lowest by the other methods. These calculations missed their check against measurements. ωB97M-V's barriers are 13 kJ/mol (17%) off on average for molecules in water, and order 49 of 53 clearly different pairs rightly, but its differences are about as far off as the measured ones are large. Against films' etch rates it's 27 kJ/mol (30%) off for Si, Ge and their compounds, and 44 (54%) too low for metals' oxides. It orders only 24 of 35 clear pairs of films rightly, and wrongly makes nitride faster than silica in dilute HF, and Ge slower than Si in H₂O₂.", "The etchant's parts start together, and the cost of bringing them together from a dilute bath is left out."], "members": [{"member": "Si(NH₂)₃–N(SiH₃)₂", "ωB97M-V": -17.2, "PBE0-D3(BJ)": -13.6, "r²SCAN-D4": -12.2, "LC-ωPBE-D3(BJ)": -19.8, "ωB97M-V in C-PCM": -21.0}, {"member": "Si(NH₂)F₂–N(SiH₃)₂", "ωB97M-V": 13.3, "PBE0-D3(BJ)": 19.8, "r²SCAN-D4": 15.0, "LC-ωPBE-D3(BJ)": 18.1, "ωB97M-V in C-PCM": 13.8}, {"member": "SiF₃–N(SiH₃)₂", "ωB97M-V": 40.2, "PBE0-D3(BJ)": 49.0, "r²SCAN-D4": 41.0, "LC-ωPBE-D3(BJ)": 45.9, "ωB97M-V in C-PCM": 54.0}], "agreement": {"margin": 4.0, "all methods": {"on_each_member's_sign": {"agree": 3, "disagree": 0}, "on_each_pair's_order": {"agree": 3, "disagree": 0}}, "PBE0-D3(BJ) against ωB97M-V": {"on_each_member's_sign": {"agree": 3, "disagree": 0}, "on_each_pair's_order": {"agree": 3, "disagree": 0}, "mean_difference": 6.3, "mean_absolute_difference_as_percent_of_the_mean_size": 26.7, "mean_absolute_difference_in_changes_between_members_as_percent_of_their_mean_size": 9.1}, "r²SCAN-D4 against ωB97M-V": {"on_each_member's_sign": {"agree": 3, "disagree": 0}, "on_each_pair's_order": {"agree": 3, "disagree": 0}, "mean_difference": 2.5, "mean_absolute_difference_as_percent_of_the_mean_size": 10.6, "mean_absolute_difference_in_changes_between_members_as_percent_of_their_mean_size": 7.3}, "LC-ωPBE-D3(BJ) against ωB97M-V": {"on_each_member's_sign": {"agree": 3, "disagree": 0}, "on_each_pair's_order": {"agree": 3, "disagree": 0}, "mean_difference": 2.63, "mean_absolute_difference_as_percent_of_the_mean_size": 18.5, "mean_absolute_difference_in_changes_between_members_as_percent_of_their_mean_size": 14.5}, "ωB97M-V in C-PCM against ωB97M-V": {"on_each_member's_sign": {"agree": 3, "disagree": 0}, "on_each_pair's_order": {"agree": 3, "disagree": 0}, "mean_difference": 3.5, "mean_absolute_difference_as_percent_of_the_mean_size": 25.6, "mean_absolute_difference_in_changes_between_members_as_percent_of_their_mean_size": 30.7}}}]}